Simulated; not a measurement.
{"property": "local vibrational modes of a defect", "host": "crystalline InGaZnO₄, with Ga and Zn ordered in rows", "formula": "InGaZnO4", "defect": "Si on a site of Ga paired with an interstitial O", "symbol": "Si_Ga–O_i", "charge": "-1", "space_group_of_the_host": "P2/m", "series": ["Local modes of an interstitial O paired with another defect, in crystalline InGaZnO₄, with Ga and Zn ordered in rows", "Local modes of Si_Ga–O_i in crystalline InGaZnO₄, with Ga and Zn ordered in rows, by charge", "Local modes of Si_Ga–O_i(-1) across hosts"], "method": "Every value is calculated by DFT, and not measured, in the plane-wave PAW program VASP 6.6.1, and is in the meta-GGA r²SCAN unless it's under another method's name. The cell has 84 sites, on the lattice of r²SCAN in our DFT code, with one mean-value k-point, a cutoff of 500 eV and the PAW files Ga_d_GW, In_d, O_GW_new, Si and Zn_GW. Its charge has a uniform background, and its forces no correction for that. Each run began with a rough one in PBEsol, from neutral atoms, whose mismatch in charge can set off a BRMIX warning there. The form and spin that it starts from were the lowest at this charge in HSE06, in a search of many sites, shapes and spins in our DFT code, on an earlier build, in which this charge is stable for some Fermi levels. That leaves out states whose carrier spreads into the host's bands. Such a search misses a lower form in about 4% of cases. r²SCAN relaxed that start, and moved each light atom (Si#1 and O#2) by ±0.02 Å along three axes. The other force constants began as the perfect supercell's in r²SCAN, with guessed springs for new bonds. Those that a local mode needs were then calculated, by further moves along it, until at least 95% of it lay along calculated moves. That analysis is by our own code. To compare methods, the screened hybrid HSE06 and the GGAs PBEsol and RPBE were each set to relax the defect in that cell, and to move it there along the highest of those modes, up to three (only the highest of a degenerate set), allowing for a small change in their shape. All keep that one lattice. Each method's own would change its values. There is no dispersion term, spin–orbit coupling, temperature or zero-point expansion of the lattice.", "lab_check": "For modes of heavier atoms, r²SCAN passed a check against 45 measured lines in semiconductors, with none in an oxide. It found no mode for one. Its harmonic values of the rest were 2.0% off on average and 9% at worst, and its changes between defects in one host were 8% off, with the right sign in 269 of the 270 that were over 3%. HSE06 was about 2% off, and PBEsol and RPBE 3 to 4% too low. Over both H and heavier atoms, 45 isotope shifts were 4.6% off. Most of the measured lines were read in abstracts, reviews and tables, and no mode in a gap of the host's bands was among them.", "known_error": "In 95 defects in oxides, nitrides and other crystals with wide gaps, a cell of about twice this size changed local modes by 0.5% on average and 2.6% at most, but for one that relaxed otherwise. A 2×2×2 k-mesh changed those of about 120 defects by 0.2% on average and 3% at most. Harder PAW files at 950 eV changed 115 defects' modes by 0.5% on average and 7% at most. Moving every atom changed three defects' by at most 0.2%. A mode near a band's edge can count as local in one cell and not in another, and one can be missed if it's weakly localised, above all in a gap, or if it lies mostly on a displaced neighbour. Under 1,000 cm⁻¹ HSE06's values, which come from its forces, are now and then rough. ", "definitions": "A local mode here lies outside the perfect crystal's phonon bands (over 1% above their top, or in a gap and 2.5% clear of them), and has at least 30% of its kinetic energy on the light atoms and their neighbours. The defect's other atoms may have modes of their own, which are given apart, and only where they were calculated and lie over 2% above the bands. The point group is that of the atoms within about 3 Å of the defect, to 0.05 Å. Modes that it makes degenerate are given as one, at their mean, since the cell's shape and its k-points can split them, and can lower the point group too. Wavenumbers are harmonic unless they're called anharmonic, and are for each element's commonest isotope. Whether a mode shows in infrared absorption or Raman scattering isn't calculated. A light atom's force constants and own wavenumbers are with every other atom held, along its three principal axes, and aren't lines of a spectrum. Its quartiles are those of the wavenumbers among which its kinetic energy along that axis is shared once all atoms move. Inside the host's bands these are rough, since they rest mostly on the perfect crystal's force constants, and are no sharp lines. A small v is a vacancy.", "structure_in_r²SCAN": {"shape": "One O lies between the sites, with 1 Si at 1.66 Å, 2 Zn at 1.91 to 2.10 Å and 2 O at 2.40 to 2.43 Å. One Si lies on a 5-fold site of Ga, with 5 O at 1.66 to 1.89 Å. One O lies between the sites, with 1 Si at 1.69 Å, 1 Ga at 1.85 Å, 1 Zn at 1.99 Å and 2 O at 2.34 to 2.40 Å. A 4-fold site of O is empty, 1.07 Å from the O, 1.86 Å from the Si and 1.72 Å from the O. Of the host's other atoms, these have drawn together: In–O from 3.38 to 2.38 Å. Of the host's other atoms, these have drawn apart: Zn–O from 1.98 to 2.72 Å.", "point_group": "C1", "atoms_Å": {"Si#1": "0.000 0.000 0.000", "O#2": "-0.094 1.692 0.035", "O#3": "-1.503 -0.102 -0.696", "O#4": "1.550 0.183 -0.661", "O#5": "0.019 -0.150 1.712", "Ga#6": "-1.441 2.949 -0.116", "O#7": "0.128 -1.862 -0.303", "Zn#8": "1.524 2.847 -0.102", "O#9": "0.097 -0.055 -2.977", "O#10": "-0.010 4.124 -0.541"}, "largest_force_left_eV/Å": 0.005}, "electrons_in_r²SCAN": {"net_spin_μB": 0, "least_gap_within_one_spin_at_the_k_point_eV": 2.56, "energies_of_other_net_spins_above_it_unrelaxed_eV": {"2 μB": 2.73}}, "top_of_the_host's_phonon_bands_in_r²SCAN": "697 cm⁻¹, from the force constants of a perfect cell of 168 sites. Those lack the long-range field of the longest longitudinal optical waves, which may lie higher, or in a gap. Without that field a gap among the optical bands can also close, and a mode in it then isn't listed.", "local_modes": [{"r²SCAN_wavenumber_cm⁻¹": 921, "degeneracy": 1, "lies": "32% above the host's phonon bands", "shares_of_its_kinetic_energy": {"O#2": 0.57, "O#3": 0.22, "Si#1": 0.08, "O#4": 0.05, "O#10": 0.03}, "moves_for_a_longest_of_1": {"Si#1": "0.19 -0.20 0.09", "O#2": "-0.24 0.97 0.00", "O#3": "-0.59 -0.09 -0.18", "O#4": "0.26 -0.07 -0.10", "O#5": "-0.01 -0.06 0.15", "Ga#6": "0.05 -0.04 0.01", "O#7": "0.03 -0.10 -0.01", "O#10": "-0.03 -0.20 0.03"}, "changes_of_bonds_with_those_moves": {"Si#1–O#3": 0.81, "Si#1–O#4": 0.15, "Si#1–O#2": 1.19, "O#2–Ga#6": -0.9, "O#2–Zn#8": -0.38}, "isotopes_in_r²SCAN": [{"change": "³⁰Si in place of ²⁸Si at Si#1", "wavenumber_cm⁻¹": 918, "shift_cm⁻¹": -2.3}, {"change": "¹⁸O in place of ¹⁶O at O#2", "wavenumber_cm⁻¹": 882, "shift_cm⁻¹": -38.5}, {"change": "¹⁸O in place of ¹⁶O at O#3", "wavenumber_cm⁻¹": 916, "shift_cm⁻¹": -5.0}], "by_method_cm⁻¹": {"r²SCAN": 921, "HSE06": 929, "PBEsol": 890, "RPBE": 909}, "methods'_range_as_%_of_their_mean": 4.3}, {"r²SCAN_wavenumber_cm⁻¹": 902, "degeneracy": 1, "lies": "29% above the host's phonon bands", "shares_of_its_kinetic_energy": {"O#3": 0.34, "Si#1": 0.3, "O#4": 0.19, "O#2": 0.11}, "moves_for_a_longest_of_1": {"Si#1": "0.67 0.19 0.14", "O#2": "0.23 -0.51 0.01", "O#3": "-0.96 -0.09 -0.28", "O#4": "-0.70 0.08 0.20", "O#5": "-0.04 0.04 -0.13", "O#9": "-0.09 -0.03 0.00", "O#10": "0.01 0.13 -0.02"}, "changes_of_bonds_with_those_moves": {"Si#1–O#3": 1.66, "Si#1–O#4": -1.29, "Si#1–O#2": -0.68, "Si#1–O#5": -0.26, "Si#1–O#7": 0.2, "O#2–Ga#6": 0.55, "O#2–Zn#8": 0.11}, "isotopes_in_r²SCAN": [{"change": "³⁰Si in place of ²⁸Si at Si#1", "wavenumber_cm⁻¹": 893, "shift_cm⁻¹": -9.1}, {"change": "¹⁸O in place of ¹⁶O at O#2", "no_value": "It then mixes with other modes, or no longer counts as local."}], "by_method_cm⁻¹": {"r²SCAN": 902, "HSE06": 908, "PBEsol": 875, "RPBE": 890}, "methods'_range_as_%_of_their_mean": 3.7}, {"r²SCAN_wavenumber_cm⁻¹": 792, "degeneracy": 1, "lies": "14% above the host's phonon bands", "shares_of_its_kinetic_energy": {"O#4": 0.42, "Si#1": 0.18, "O#3": 0.11, "O#2": 0.08, "O#5": 0.07, "O#10": 0.05}, "moves_for_a_longest_of_1": {"Si#1": "-0.21 0.12 0.43", "O#2": "0.08 -0.42 0.07", "O#3": "-0.48 -0.01 -0.17", "O#4": "0.95 -0.03 -0.32", "O#5": "0.01 0.12 -0.38", "O#7": "0.11 -0.18 -0.01", "O#9": "0.08 0.02 -0.01", "O#10": "0.07 0.33 -0.01"}, "changes_of_bonds_with_those_moves": {"Si#1–O#3": 0.51, "Si#1–O#4": 1.34, "Si#1–O#2": -0.56, "Si#1–O#5": -0.81, "Si#1–O#7": 0.39, "O#2–Ga#6": 0.36, "O#2–Zn#8": 0.18}, "isotopes_in_r²SCAN": [{"change": "³⁰Si in place of ²⁸Si at Si#1", "wavenumber_cm⁻¹": 787, "shift_cm⁻¹": -4.5}, {"change": "¹⁸O in place of ¹⁶O at O#2", "wavenumber_cm⁻¹": 787, "shift_cm⁻¹": -4.4}, {"change": "¹⁸O in place of ¹⁶O at O#4", "wavenumber_cm⁻¹": 773, "shift_cm⁻¹": -18.5}], "by_method_cm⁻¹": {"r²SCAN": 792, "HSE06": 794, "PBEsol": 768, "RPBE": 782}, "methods'_range_as_%_of_their_mean": 3.4}, {"r²SCAN_wavenumber_cm⁻¹": 752, "degeneracy": 1, "lies": "8% above the host's phonon bands", "motion": "It mainly stretches O#5–Si#1.", "shares_of_its_kinetic_energy": {"O#5": 0.52, "Si#1": 0.17, "O#10": 0.09, "O#7": 0.05, "O#3": 0.04, "O#4": 0.03}, "moves_for_a_longest_of_1": {"Si#1": "-0.05 0.19 -0.39", "O#2": "0.06 -0.15 -0.01", "O#3": "-0.26 0.01 -0.02", "O#4": "0.25 -0.01 -0.03", "O#5": "0.06 -0.25 0.97", "O#7": "0.17 -0.26 0.02", "O#9": "0.03 -0.01 -0.07", "O#10": "0.09 0.40 0.00"}, "changes_of_bonds_with_those_moves": {"Si#1–O#4": 0.11, "Si#1–O#2": -0.33, "Si#1–O#5": 1.39, "Si#1–O#7": 0.39, "O#2–Ga#6": 0.13}, "isotopes_in_r²SCAN": [{"change": "³⁰Si in place of ²⁸Si at Si#1", "wavenumber_cm⁻¹": 747, "shift_cm⁻¹": -4.4}, {"change": "¹⁸O in place of ¹⁶O at O#5", "wavenumber_cm⁻¹": 730, "shift_cm⁻¹": -21.7}]}], "light_atoms_in_r²SCAN": [{"atom": "Si#1", "neighbours_Å": {"O#3": 1.659, "O#4": 1.695, "O#2": 1.695, "O#5": 1.718, "O#7": 1.891}, "principal_axes": [{"axis": "-0.98 -0.09 -0.19", "force_constant_eV/Å²": 43.4, "own_wavenumber_cm⁻¹": 649, "quartiles_cm⁻¹": [430, 560, 900]}, {"axis": "-0.16 -0.28 0.95", "force_constant_eV/Å²": 32.7, "own_wavenumber_cm⁻¹": 563, "quartiles_cm⁻¹": [360, 530, 750]}, {"axis": "-0.13 0.96 0.26", "force_constant_eV/Å²": 25.4, "own_wavenumber_cm⁻¹": 497, "quartiles_cm⁻¹": [320, 440, 570]}]}, {"atom": "O#2", "neighbours_Å": {"Si#1": 1.695, "Ga#6": 1.849, "Zn#8": 1.992}, "principal_axes": [{"axis": "-0.28 0.96 -0.01", "force_constant_eV/Å²": 40.0, "own_wavenumber_cm⁻¹": 824, "quartiles_cm⁻¹": [790, 920, 920]}, {"axis": "0.96 0.28 0.01", "force_constant_eV/Å²": 18.3, "own_wavenumber_cm⁻¹": 558, "quartiles_cm⁻¹": [330, 640, 660]}, {"axis": "-0.01 0.01 1.00", "force_constant_eV/Å²": 6.15, "own_wavenumber_cm⁻¹": 323, "quartiles_cm⁻¹": [190, 230, 330]}]}], "bonds_by_method_Å": {"mean from Si#1 to O#3, O#4, O#2 and O#5": {"r²SCAN": 1.692, "HSE06": 1.69, "PBEsol": 1.703, "RPBE": 1.699}, "O#2–Si#1": {"r²SCAN": 1.695, "HSE06": 1.692, "PBEsol": 1.704, "RPBE": 1.699}}, "host_crystal": {"primitive_cell_Å": ["6.6346 0.0248 0.0275", "-1.6479 2.8543 0.0000", "1.6985 0.9806 8.6074"], "supercell_matrices": {"84 sites": [[1, 2, -1], [0, -2, -1], [-1, 2, 0]]}}, "run_times": ["r²SCAN relaxation, force constants and local modes, in VASP, in the small cell (85 atoms): 6,635 s on 16 vCPUs (AMD EPYC).", "HSE06 relaxation and displacements, in VASP, in the small cell (85 atoms): 8,234 s on 32 vCPUs (Intel Xeon).", "PBEsol relaxation and displacements, in VASP, in the small cell (85 atoms): 1,177 s on 16 vCPUs (AMD EPYC).", "RPBE relaxation and displacements, in VASP, in the small cell (85 atoms): 1,608 s on 16 vCPUs (AMD EPYC).", "r²SCAN single point at another spin, in VASP, in the small cell (85 atoms): 433 s on 16 vCPUs (AMD EPYC)."]}